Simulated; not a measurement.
{"material": "Fm-3m MgO(100) on C2/m CuNbO₃(110)", "family": "junctions of semiconductors and insulators", "design": {"substrate": "CuNbO3", "film": "MgO", "fit": 1}, "method": "One abrupt interface between two stoichiometric slabs in vacuum, at 0 K, with the film strained to the substrate. Each crystal was relaxed beforehand in r²SCAN+rVV10 in VASP. The learned potential PET-MAD ranked its faces and endings, and with D3 chose the arrangement, and but for a ferromagnet set the film's thinning and inner displacements and each slab's far face, which DFT holds as they are. r²SCAN+rVV10 in our DFT code (PAW, 480 eV, dipole correction) relaxed up to 6 Å on each side of the interface, and the same atoms of each slab alone, for up to three pairs of endings. The values are those of the pair with the highest work of separation less what its two cuts cost in the potential. Band edges are those of the unstrained bulk crystals in HSE06, plus any spin–orbit shift from r²SCAN in VASP, lined up by the atoms' potentials in each slab's middle, and followed to the interface along any field there.", "check_against_measurements": {"summary": "The valence offsets were compared with published measurements on 103 pairs, whatever face was measured, and the conduction offsets on 40, many of them derived from measured gaps. They were 0.91 and 0.93 eV off (root mean square). Half of the valence offsets were within 0.38 eV, but 19 missed by over 1 eV, and the worst by 3.9 eV. Sorted afterwards, those with a face that is said to be made neutral by a partly filled plane, or with a warning of a field, did no better than predicting no change, and those with a gap of over 6 eV were about 1.2 eV off. The work and the dipole are unchecked. About a fifth of the library was added after this comparison: most of its magnets, ordered alloys and semimetals, every crystal of over 24 atoms, and those with Pr, Nd or a noble gas.", "properties": {"valence offset": {"bar": "missed, with a mean error in a change of 0.92 eV, against a bar of 0.35 and 1.76 for predicting no change", "least_change_taken_as_resolved": "0.95 eV"}, "conduction offset": {"bar": "missed, with a mean error in a change of 0.70 eV, against a bar of 0.35 and 1.42 for predicting no change", "least_change_taken_as_resolved": "0.95 eV"}}}, "known_limit": "Where a line on other endings gives only their values, their warnings weren't printed. Such an ending may have a field, charge in its bands, next to no gap or rearranged atoms, as about half of those in a test of junctions did. Our DFT code often warns that a k-mesh, which is shifted off Γ, lacks the crystal's symmetry. For 107 bulk crystals with that warning, the HSE06 gaps were within 0.1 eV of VASP's. Its effect on the slabs is untested.", "warnings": ["Nothing tests whether the two crystals would react, or whether this interface could be grown. Other faces, endings or oxygen contents can give very different values."], "caution": "Some of these results are doubtful; see the notes after them.", "substrate": {"formula": "CuNbO3", "space_group": "C2/m", "lattice_lengths_A": [9.458, 8.445, 6.685], "face": "(110)", "cells_in_the_ending": 1, "outer_planes_before_relaxing": "O, CuO at 0.5 Å, CuNbO at 0.9 Å, NbO at 1.2 Å", "hse06_gap_eV": 2.24, "spin_orbit_coupling_included": true, "bare_ionisation_energy_eV": 6.62, "bare_electron_affinity_eV": 4.38}, "film": {"formula": "MgO", "space_group": "Fm-3m", "lattice_lengths_A": [4.185, 4.185, 4.185], "face": "(100)", "cells_in_the_ending": 1, "outer_planes_before_relaxing": "MgO, MgO at 2.1 Å", "hse06_gap_eV": 6.69, "spin_orbit_coupling_included": false, "bare_ionisation_energy_eV": 6.24, "bare_electron_affinity_eV": -0.46}, "fit": "5 cells of MgO(100) on 1 of CuNbO₃(110), with [031] along [1-10], in 42.4 Å² and 170 atoms; the film is strained by +1.3% and −4.5% in the plane and +1.2% along its normal", "values": {"valence_offset_eV": -1.28, "conduction_offset_eV": 3.17, "work_of_separation_J_per_m2": 0.82, "shortest_distance_across_A": 2.17, "interface_dipole_eV": -1.66, "alignment": "straddling (type I), with the lower conduction edge in CuNbO₃ and the higher valence edge in CuNbO₃"}, "standard_errors": {"work_of_separation_J_per_m2": 0.04, "valence_offset_eV": 0.21, "conduction_offset_eV": 0.21, "interface_dipole_eV": 0.42, "shortest_distance_across_A": 0.11}, "definitions": {"valence_offset_eV": "The film's valence edge less the substrate's.", "conduction_offset_eV": "The film's conduction edge less the substrate's.", "work_of_separation_J_per_m2": "The energy to part the interface into two relaxed slabs, with the film still strained.", "shortest_distance_across_A": "The shortest distance between an atom of the substrate and one of the film.", "interface_dipole_eV": "How far joining raises the film's levels against the substrate's, from where a common vacuum level puts them.", "standard_errors": "Rough allowances for tied endings, a field in a slab or charge in r²SCAN's bands. They aren't statistical, and leave out the method's own error."}, "search": ["the learned potential PET-MAD, with D3's dispersion, relaxed 32 placings of 2 pairs of endings, and has a work of separation of 1.05 J/m² for this one", "CuNbO₃ ends, before relaxing and in one cell of its face, in O, CuO at 0.5 Å, CuNbO at 0.9 Å, NbO at 1.2 Å", "MgO ends, before relaxing and in one cell of its face, in MgO, MgO at 2.1 Å"], "other_endings": ["in the same DFT with CuNbO₃ ending in O, O at 0.9 Å, CuNbO at 1.4 Å, NbO at 1.7 Å, which ranks 0.02 J/m² behind: valence offset −1.69 eV, conduction offset +2.76 eV, dipole −2.50 eV and work of separation 0.74 J/m²", "another pair of endings ties with the first, in this ranking or in the potential's alone, so its values could have come first"], "bonding": "shortest distance across 2.17 Å (O–Nb, the film's atom first); contacts within 1.17 times their covalent radii and 0.7 Å of both atoms' shortest: O–Nb 2.4 per nm² at 2.17 Å, Mg–O 7.1 per nm² at 2.25–2.26 Å, Mg–Cu 4.7 per nm² at 2.86–3.03 Å", "structure": {"cell_A": [[6.34, 0.0, 0.0], [0.178, 6.682, 0.0], [0.0, 0.0, 57.6]], "symbols": "O O Cu Nb O Cu Nb O O O O O O Nb Cu O Nb Cu O O O O Cu Nb O Cu Nb O O O O O O Nb Cu O Nb Cu O O O O Cu Nb O Cu Nb O O O O O O Nb Cu O Nb Cu O O O O Cu Nb O Cu Nb O O O O O O Nb Cu O Nb Cu O O Mg O Mg O Mg O Mg O Mg O Mg O Mg O Mg O Mg O Mg O Mg O Mg O Mg O Mg O Mg O Mg O Mg O Mg O Mg O Mg O Mg O Mg O Mg O Mg O Mg O Mg O Mg O Mg O Mg O Mg O Mg O Mg O Mg O Mg O Mg O Mg O Mg O Mg O Mg O Mg O Mg O Mg O Mg O Mg O Mg O", "substrate_atoms": 80, "positions_from_the_learned_potential_A": [[2.15, 4.81, 7.05], [4.49, 3.45, 7.49], [2.86, 6.42, 7.48], [2.48, 3.26, 7.94], [0.74, 2.47, 7.71], [5.19, 5.12, 7.59], [5.35, 1.79, 8.23], [3.36, 1.39, 7.9], [5.73, 0.06, 7.84], [2.53, 3.65, 9.75], [5.35, 2.05, 10.1], [1.98, 6.18, 11.06], [4.55, 4.63, 11.4], [2.53, 4.52, 11.5], [2.63, 0.95, 11.71], [0.78, 3.62, 11.78], [5.43, 2.86, 11.83], [5.24, 6.21, 12.11], [3.38, 2.52, 12.27], [5.88, 1.11, 12.68], [2.69, 4.68, 13.51], [5.2, 3.28, 13.9], [3.49, 6.26, 14.08], [3.15, 2.92, 14.36], [1.44, 2.17, 14.41], [5.91, 4.86, 14.49], [6.04, 1.32, 14.7], [4.01, 1.16, 14.77], [0.35, 6.34, 15.16], [3.31, 3.71, 16.04], [5.97, 2.22, 16.44], [2.77, 6.28, 17.32], [5.27, 4.78, 17.71], [3.24, 4.61, 17.78], [3.38, 1.07, 17.99], [1.5, 3.76, 18.07], [6.14, 3.01, 18.12], [5.97, 6.36, 18.41], [4.08, 2.65, 18.58], [0.25, 1.26, 18.98], [3.4, 4.83, 19.8], [5.91, 3.43, 20.2], [4.21, 6.41, 20.37], [3.86, 3.07, 20.66], [2.16, 2.32, 20.7], [0.28, 5.01, 20.79], [0.42, 1.47, 21.0], [4.72, 1.31, 21.07], [1.07, 6.48, 21.46], [4.03, 3.86, 22.34], [0.34, 2.37, 22.74], [3.48, 6.43, 23.62], [5.99, 4.93, 24.01], [3.95, 4.76, 24.08], [4.09, 1.22, 24.29], [2.22, 3.91, 24.37], [0.51, 3.16, 24.41], [0.34, 6.51, 24.7], [4.8, 2.8, 24.88], [0.97, 1.41, 25.27], [4.12, 4.98, 26.1], [0.26, 3.55, 26.54], [4.95, 6.57, 26.64], [4.55, 3.22, 26.93], [2.89, 2.41, 26.95], [0.98, 5.14, 27.12], [1.13, 1.52, 27.25], [5.45, 1.46, 27.41], [1.83, 6.57, 27.82], [4.5, 4.06, 28.69], [1.23, 2.41, 29.01], [4.48, 5.99, 31.24], [0.36, 4.6, 30.32], [4.73, 4.32, 30.53], [4.98, 1.01, 31.29], [2.98, 3.58, 31.08], [1.28, 2.81, 30.78], [1.06, 6.22, 30.66], [5.62, 2.78, 31.43], [1.41, 1.06, 31.42], [0.82, 0.67, 50.53], [0.31, 5.34, 50.55], [0.31, 5.34, 48.42], [0.82, 0.67, 48.4], [5.96, 3.34, 46.31], [0.31, 5.34, 46.29], [0.31, 5.34, 44.19], [2.2, 4.68, 44.19], [0.82, 0.67, 42.07], [0.31, 5.34, 42.07], [0.31, 5.34, 39.95], [4.77, 6.01, 39.95], [0.82, 0.67, 37.82], [0.31, 5.34, 37.87], [0.31, 5.36, 35.68], [0.83, 0.68, 35.75], [0.85, 0.65, 33.47], [0.32, 5.34, 33.59], [2.19, 4.67, 50.53], [1.51, 2.67, 50.55], [1.51, 2.67, 48.42], [2.19, 4.67, 48.4], [0.82, 0.67, 46.31], [1.51, 2.67, 46.29], [1.51, 2.67, 44.19], [3.4, 2.0, 44.19], [2.2, 4.68, 42.07], [1.51, 2.67, 42.07], [1.51, 2.67, 39.95], [5.97, 3.34, 39.95], [2.19, 4.67, 37.82], [1.51, 2.67, 37.87], [1.5, 2.67, 35.7], [2.19, 4.67, 35.75], [2.22, 4.7, 33.61], [1.5, 2.74, 33.5], [4.77, 6.01, 50.53], [4.08, 4.01, 50.55], [4.08, 4.01, 48.42], [4.77, 6.01, 48.4], [3.39, 2.0, 46.31], [4.08, 4.01, 46.29], [4.08, 4.01, 44.19], [5.97, 3.34, 44.19], [4.77, 6.01, 42.07], [4.08, 4.01, 42.07], [4.08, 4.01, 39.95], [2.2, 4.68, 39.95], [4.77, 6.01, 37.83], [4.08, 4.01, 37.87], [4.09, 4.01, 35.72], [4.77, 6.01, 35.77], [4.75, 5.99, 33.55], [4.08, 4.01, 33.66], [5.96, 3.34, 50.53], [5.28, 1.33, 50.55], [5.28, 1.34, 48.42], [5.96, 3.34, 48.4], [4.77, 6.01, 46.31], [5.28, 1.33, 46.29], [5.28, 1.34, 44.19], [0.82, 0.67, 44.19], [5.97, 3.34, 42.07], [5.28, 1.34, 42.07], [5.28, 1.34, 39.95], [3.4, 2.0, 39.95], [5.97, 3.34, 37.82], [5.28, 1.34, 37.86], [5.28, 1.32, 35.71], [5.97, 3.33, 35.74], [5.93, 3.32, 33.58], [5.27, 1.29, 33.66], [3.39, 2.0, 50.53], [2.88, 6.68, 50.55], [2.88, 6.68, 48.42], [3.39, 2.0, 48.4], [2.2, 4.67, 46.31], [2.88, 6.68, 46.29], [2.89, 6.68, 44.19], [4.77, 6.01, 44.19], [3.4, 2.0, 42.07], [2.89, 6.68, 42.07], [2.89, 6.68, 39.95], [0.82, 0.67, 39.95], [3.39, 2.01, 37.82], [2.88, 6.68, 37.87], [2.88, 6.68, 35.72], [3.39, 2.01, 35.75], [3.38, 2.0, 33.62], [2.89, 6.68, 33.7]], "relaxed_positions_A": [[2.15, 4.81, 7.05], [4.49, 3.45, 7.49], [2.86, 6.42, 7.48], [2.48, 3.26, 7.94], [0.74, 2.47, 7.71], [5.19, 5.12, 7.59], [5.35, 1.79, 8.23], [3.36, 1.39, 7.9], [5.73, 0.06, 7.84], [2.53, 3.65, 9.75], [5.35, 2.05, 10.1], [1.98, 6.18, 11.06], [4.55, 4.63, 11.4], [2.53, 4.52, 11.5], [2.63, 0.95, 11.71], [0.78, 3.62, 11.78], [5.43, 2.86, 11.83], [5.24, 6.21, 12.11], [3.38, 2.52, 12.27], [5.88, 1.11, 12.68], [2.69, 4.68, 13.51], [5.2, 3.28, 13.9], [3.49, 6.26, 14.08], [3.15, 2.92, 14.36], [1.44, 2.17, 14.41], [5.91, 4.86, 14.49], [6.04, 1.32, 14.7], [4.01, 1.16, 14.77], [0.35, 6.34, 15.16], [3.31, 3.71, 16.04], [5.97, 2.22, 16.44], [2.77, 6.28, 17.32], [5.27, 4.78, 17.71], [3.24, 4.61, 17.78], [3.38, 1.07, 17.99], [1.5, 3.76, 18.07], [6.14, 3.01, 18.12], [5.97, 6.36, 18.41], [4.08, 2.65, 18.58], [0.25, 1.26, 18.98], [3.4, 4.83, 19.8], [5.91, 3.43, 20.2], [4.21, 6.41, 20.37], [3.86, 3.07, 20.66], [2.16, 2.32, 20.7], [0.28, 5.01, 20.79], [0.42, 1.47, 21.0], [4.72, 1.31, 21.07], [1.07, 6.48, 21.46], [4.03, 3.86, 22.34], [0.34, 2.37, 22.74], [3.48, 6.43, 23.62], [5.99, 4.93, 24.01], [3.95, 4.76, 24.08], [4.09, 1.22, 24.29], [2.22, 3.91, 24.37], [0.51, 3.16, 24.41], [0.34, 6.51, 24.7], [4.8, 2.8, 24.88], [0.97, 1.41, 25.27], [4.12, 4.98, 26.1], [0.28, 3.56, 26.52], [4.94, 6.55, 26.65], [4.56, 3.21, 26.93], [2.88, 2.46, 26.97], [1.0, 5.13, 27.09], [1.13, 1.61, 27.35], [5.42, 1.46, 27.38], [1.79, 6.59, 27.75], [4.62, 4.14, 28.61], [1.15, 2.34, 29.08], [4.57, 5.96, 31.26], [0.46, 4.54, 30.31], [4.82, 4.32, 30.47], [5.0, 1.0, 31.22], [3.09, 3.52, 30.91], [1.35, 2.79, 30.96], [1.17, 6.15, 30.57], [5.62, 2.76, 31.39], [1.51, 0.98, 31.3], [0.81, 0.7, 50.53], [0.3, 5.37, 50.55], [0.3, 5.38, 48.42], [0.81, 0.7, 48.41], [5.96, 3.37, 46.31], [0.3, 5.38, 46.29], [0.31, 5.38, 44.19], [2.19, 4.71, 44.19], [0.82, 0.7, 42.07], [0.31, 5.38, 42.07], [0.31, 5.38, 39.95], [4.76, 6.04, 39.95], [0.81, 0.69, 37.83], [0.31, 5.37, 37.83], [0.3, 5.39, 35.67], [0.83, 0.73, 35.7], [0.83, 0.63, 33.42], [0.31, 5.36, 33.57], [2.19, 4.71, 50.53], [1.5, 2.7, 50.55], [1.5, 2.7, 48.42], [2.19, 4.71, 48.41], [0.81, 0.7, 46.31], [1.5, 2.7, 46.29], [1.5, 2.7, 44.19], [3.39, 2.04, 44.19], [2.19, 4.71, 42.07], [1.5, 2.7, 42.07], [1.5, 2.7, 39.95], [5.96, 3.37, 39.95], [2.19, 4.72, 37.83], [1.5, 2.7, 37.85], [1.5, 2.7, 35.8], [2.18, 4.68, 35.7], [2.22, 4.78, 33.58], [1.51, 2.84, 33.12], [4.76, 6.04, 50.53], [4.07, 4.04, 50.55], [4.07, 4.04, 48.42], [4.76, 6.04, 48.41], [3.39, 2.03, 46.31], [4.07, 4.04, 46.29], [4.07, 4.04, 44.19], [5.96, 3.37, 44.19], [4.76, 6.04, 42.07], [4.07, 4.04, 42.07], [4.07, 4.04, 39.95], [2.19, 4.71, 39.95], [4.76, 6.04, 37.82], [4.07, 4.04, 37.83], [4.08, 4.05, 35.69], [4.76, 6.04, 35.73], [4.75, 6.02, 33.51], [4.06, 4.04, 33.62], [5.96, 3.37, 50.53], [5.27, 1.37, 50.55], [5.27, 1.37, 48.42], [5.96, 3.37, 48.41], [4.76, 6.04, 46.31], [5.27, 1.37, 46.29], [5.27, 1.37, 44.19], [0.82, 0.7, 44.19], [5.96, 3.37, 42.07], [5.27, 1.37, 42.07], [5.27, 1.37, 39.95], [3.39, 2.04, 39.95], [5.96, 3.38, 37.83], [5.27, 1.37, 37.82], [5.27, 1.35, 35.68], [5.98, 3.36, 35.67], [5.92, 3.36, 33.55], [5.29, 1.33, 33.61], [3.38, 2.03, 50.53], [2.87, 6.71, 50.55], [2.88, 6.71, 48.42], [3.38, 2.03, 48.41], [2.19, 4.71, 46.31], [2.88, 6.71, 46.29], [2.88, 6.71, 44.19], [4.76, 6.04, 44.19], [3.39, 2.04, 42.07], [2.88, 6.71, 42.07], [2.88, 6.71, 39.95], [0.82, 0.7, 39.95], [3.39, 2.03, 37.83], [2.88, 6.72, 37.83], [2.88, 6.72, 35.69], [3.37, 2.06, 35.68], [3.4, 2.04, 33.57], [2.89, 6.74, 33.66]], "largest_force_eV_per_A": 0.055}, "notes_on_the_results": {"warnings": ["Alone, the slab of CuNbO₃ has states deep in its gap, as a face that isn't fully reconstructed does. Its bare levels, the dipole and the work may therefore be far from a real surface's.", "The interface has rearranged, moving an atom of O in CuNbO₃ by 1.5 Å. The work includes that, and another search could end elsewhere."]}, "run_times": ["structure search with the learned potential PET-MAD and D3 (170 atoms): 392 s on 16 vCPUs (AMD EPYC).", "r²SCAN+rVV10 potentials and edges of a bulk crystal in our DFT code, 2 runs (2 to 20 atoms): 6 to 20 s each on 16 vCPUs (Intel Xeon).", "HSE06 band edges of a bulk crystal in our DFT code (20 atoms): 8 s on 60 vCPUs (AMD EPYC).", "HSE06 band edges of a bulk crystal in our DFT code (2 atoms): 4 s on 16 vCPUs (AMD EPYC).", "r²SCAN+rVV10 relaxation of a slab in our DFT code, 7 runs (80 to 170 atoms): 81 to 3,843 s each on 16 vCPUs (AMD EPYC, Intel Xeon).", "r²SCAN+rVV10 single point of a slab in our DFT code, 5 runs (80 to 170 atoms): 45 to 484 s each on 16 vCPUs (AMD EPYC, Intel Xeon)."]}